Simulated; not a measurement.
{"material": "Pnma CuSbS₂(100) on I222 Ag₂BaSnSe₄(001)", "family": "junctions of semiconductors and insulators", "design": {"substrate": "Ag2BaSnSe4", "film": "CuSbS2", "fit": 1}, "method": "One abrupt interface between two stoichiometric slabs in vacuum, at 0 K, with the film strained to the substrate. Indices are on the axes of each space group's standard setting. Each crystal was relaxed beforehand in r²SCAN+rVV10 in VASP. The learned potential PET-MAD ranked its faces and endings, and with D3 chose the arrangement, and but for magnetic metals and some other magnets set the film's thinning and inner displacements and each slab's far face, which DFT holds as they are. r²SCAN+rVV10 in our DFT code (PAW, 480 eV, dipole correction) relaxed up to 6 Å on each side of the interface, and the same atoms of each slab alone, for up to three pairs of endings. The values are those of the pair with the highest work of separation less the cost of its two cuts, which is the potential's less what the bare slabs gain in DFT. Band edges are those of the unstrained bulk crystals in HSE06, plus any spin–orbit shift from r²SCAN in VASP, lined up by the atoms' potentials in each slab's middle, and followed to the interface along any field there.", "check_against_measurements": {"summary": "The valence offsets were compared with published measurements on 103 pairs, whatever face was measured, and the conduction offsets on 40, many of them derived from measured gaps. They were 0.91 and 0.93 eV off (root mean square). Half of the valence offsets were within 0.38 eV, but 19 missed by over 1 eV, and the worst by 3.9 eV. Sorted afterwards, those with a face that is said to be made neutral by a partly filled plane, or with a warning of a field, did no better than predicting no change, and those with a gap of over 6 eV were about 1.2 eV off. The work and the dipole are unchecked. About a fifth of the library was added after this comparison: most of its magnets, ordered alloys and semimetals, every crystal of over 24 atoms, and those with Pr, Nd or a noble gas.", "properties": {"valence offset": {"bar": "missed, with a mean error in a change of 0.92 eV, against a bar of 0.35 and 1.76 for predicting no change", "least_change_taken_as_resolved": "0.95 eV"}, "conduction offset": {"bar": "missed, with a mean error in a change of 0.70 eV, against a bar of 0.35 and 1.42 for predicting no change", "least_change_taken_as_resolved": "0.95 eV"}}}, "warnings": ["Nothing tests whether the two crystals would react, or whether this interface could be grown. Other faces, endings or oxygen contents can give very different values."], "caution": "Some of these results are doubtful; see the notes after them.", "substrate": {"formula": "Ag2BaSnSe4", "space_group": "I222", "lattice_lengths_A": [7.139, 7.479, 8.349], "face": "(001)", "cells_in_the_ending": 1, "outer_planes_before_relaxing": "AgSe₂, BaSn at 1.5 Å, AgSe₂ at 3.0 Å", "hse06_gap_eV": 0.87, "r2scan_rvv10_gap_without_spin_orbit_coupling_eV": 0.39, "spin_orbit_coupling_included": true, "bare_ionisation_energy_eV": 4.88, "bare_electron_affinity_eV": 4.01}, "film": {"formula": "CuSbS2", "space_group": "Pnma", "lattice_lengths_A": [6.042, 3.769, 14.415], "face": "(100)", "cells_in_the_ending": 1, "outer_planes_before_relaxing": "S₂, Cu₂Sb₂ at 0.8 Å, S₂ at 1.5 Å", "note": "The lattice lengths are the unstrained crystal's, and the bare levels the strained film's.", "hse06_gap_eV": 1.64, "r2scan_rvv10_gap_without_spin_orbit_coupling_eV": 1.0, "spin_orbit_coupling_included": true, "bare_ionisation_energy_eV": 5.54, "bare_electron_affinity_eV": 3.9}, "fit": "2 cells of CuSbS₂(100) on 2 of Ag₂BaSnSe₄(001), with [010] along [010], in 106.8 Å² and 224 atoms; the film is strained by −0.8% and −0.9% in the plane and +0.7% along its normal", "values": {"valence_offset_eV": -0.46, "conduction_offset_eV": 0.31, "work_of_separation_J_per_m2": 0.36, "shortest_distance_across_A": 2.62, "interface_dipole_eV": 0.21, "alignment": "straddling (type I), with the lower conduction edge in Ag₂BaSnSe₄ and the higher valence edge in Ag₂BaSnSe₄"}, "standard_errors": {}, "definitions": {"valence_offset_eV": "The film's valence edge less the substrate's.", "conduction_offset_eV": "The film's conduction edge less the substrate's.", "work_of_separation_J_per_m2": "The energy to part the interface into two relaxed slabs, with the film still strained.", "shortest_distance_across_A": "The shortest distance between an atom of the substrate and one of the film.", "interface_dipole_eV": "How far joining raises the film's levels against the substrate's, from where a common vacuum level puts them."}, "search": ["the learned potential PET-MAD, with D3's dispersion, relaxed 32 placings, and has a work of separation of 0.36 J/m² for this one", "Ag₂BaSnSe₄ ends, before relaxing and in one cell of its face, in AgSe₂, BaSn at 1.5 Å, AgSe₂ at 3.0 Å", "CuSbS₂ ends, before relaxing and in one cell of its face, in S₂, Cu₂Sb₂ at 0.8 Å, S₂ at 1.5 Å"], "other_endings": [], "bonding": "shortest distance across 2.62 Å (Cu–Se, the film's atom first); contacts within 1.17 times their covalent radii and 0.7 Å of both atoms' shortest: Cu–Se 0.9 per nm² at 2.62 Å, S–Ag 0.9 per nm² at 2.63 Å, Sb–Se 0.9 per nm² at 2.79 Å, Cu–Ag 0.9 per nm² at 3.22 Å, Sb–Ag 0.9 per nm² at 3.25 Å, S–Ba 0.9 per nm² at 3.43 Å", "structure": {"cell_A": [[0.0, 7.479, 0.0], [-14.278, 0.0, 0.0], [0.0, 0.0, 64.0]], "symbols": "Ag Se Se Ba Sn Se Se Ag Ag Se Se Ba Sn Se Se Ag Ag Se Se Ba Sn Se Se Ag Ag Se Se Ba Sn Se Se Ag Ag Se Se Ba Sn Se Se Ag Ag Se Se Ba Sn Se Se Ag Ag Se Se Ba Sn Se Se Ag Ag Se Se Ba Sn Se Se Ag Ag Se Se Ba Sn Se Se Ag Ag Se Se Ba Sn Se Se Ag Ag Se Se Ba Sn Se Se Ag Ag Se Se Ba Sn Se Se Ag S S Sb Cu Cu Sb S S S S Sb Cu Cu Sb S S S S Sb Cu Cu Sb S S S S Sb Cu Cu Sb S S S S Sb Cu Cu Sb S S S S Sb Cu Cu Sb S S S S Sb Cu Cu Sb S S S S Sb Cu Cu Sb S S S S Sb Cu Cu Sb S S S S Sb Cu Cu Sb S S S S Sb Cu Cu Sb S S S S Sb Cu Cu Sb S S S S Sb Cu Cu Sb S S S S Sb Cu Cu Sb S S S S Sb Cu Cu Sb S S S S Sb Cu Cu Sb S S", "substrate_atoms": 96, "positions_from_the_learned_potential_A": [[-7.15, 0.02, 7.86], [-2.0, 1.5, 7.71], [-5.15, 6.0, 7.71], [-7.14, 3.74, 9.32], [-3.58, 0.01, 9.04], [-2.15, 6.0, 10.58], [-5.0, 1.49, 10.59], [-7.14, 0.0, 10.79], [-3.57, 3.75, 11.83], [-5.68, 5.24, 11.92], [-1.46, 2.24, 11.92], [-3.57, 0.0, 13.35], [-7.14, 3.74, 13.35], [-5.67, 2.26, 14.8], [-1.46, 5.22, 14.8], [-3.57, 3.74, 14.84], [-7.14, 0.0, 16.04], [-2.1, 1.48, 16.07], [-5.03, 6.0, 16.07], [-7.14, 3.74, 17.53], [-3.57, 0.0, 17.53], [-2.1, 6.0, 18.98], [-5.03, 1.48, 18.98], [-7.14, 0.0, 19.02], [-3.57, 3.74, 20.21], [-5.67, 5.22, 20.25], [-1.46, 2.26, 20.25], [-3.57, 0.0, 21.7], [-7.14, 3.74, 21.7], [-5.67, 2.26, 23.15], [-1.46, 5.22, 23.15], [-3.57, 3.74, 23.19], [0.0, 0.0, 24.38], [-2.1, 1.48, 24.42], [-5.03, 6.0, 24.42], [-7.14, 3.74, 25.88], [-3.57, 0.0, 25.88], [-2.1, 6.03, 27.36], [-5.05, 1.45, 27.36], [-14.25, 0.01, 27.43], [-3.75, 3.84, 28.56], [-5.79, 5.33, 28.77], [-1.65, 2.39, 28.55], [-3.45, 7.48, 29.97], [-7.27, 3.74, 30.12], [-5.38, 2.51, 31.57], [-1.33, 5.35, 31.72], [-3.42, 4.02, 31.62], [-0.01, 0.02, 7.86], [-9.14, 1.5, 7.71], [-12.29, 6.0, 7.71], [-0.0, 3.74, 9.32], [-10.72, 0.01, 9.04], [-9.29, 6.0, 10.58], [-12.14, 1.49, 10.59], [-14.28, 0.0, 10.79], [-10.71, 3.75, 11.83], [-12.82, 5.24, 11.92], [-8.6, 2.24, 11.92], [-10.71, 0.0, 13.35], [0.0, 3.74, 13.35], [-12.81, 2.26, 14.8], [-8.6, 5.22, 14.8], [-10.71, 3.74, 14.84], [0.0, 0.0, 16.04], [-9.24, 1.48, 16.07], [-12.17, 6.0, 16.07], [0.0, 3.74, 17.53], [-10.71, 0.0, 17.53], [-9.24, 6.0, 18.98], [-12.17, 1.48, 18.98], [0.0, 0.0, 19.02], [-10.71, 3.74, 20.21], [-12.81, 5.22, 20.25], [-8.6, 2.26, 20.25], [-10.71, 0.0, 21.7], [0.0, 3.74, 21.7], [-12.81, 2.26, 23.15], [-8.6, 5.22, 23.15], [-10.71, 3.74, 23.19], [-7.14, 0.0, 24.38], [-9.24, 1.48, 24.42], [-12.17, 6.0, 24.42], [0.0, 3.74, 25.88], [-10.71, 0.0, 25.88], [-9.28, 5.94, 27.31], [-12.15, 1.49, 27.34], [-7.16, 7.44, 27.35], [-10.66, 3.7, 28.42], [-12.85, 5.2, 28.63], [-8.49, 2.14, 28.58], [-10.66, 7.41, 30.04], [-0.12, 3.76, 30.06], [-13.16, 1.81, 31.05], [-9.1, 4.92, 31.33], [-11.08, 3.34, 31.2], [-5.41, 3.32, 56.17], [-2.22, 1.27, 56.29], [-0.61, 3.12, 55.73], [-4.34, 1.45, 55.38], [-10.83, 2.84, 54.62], [-7.67, 0.32, 56.25], [-8.65, 2.47, 54.66], [-12.07, 0.96, 54.68], [-0.83, 2.99, 53.28], [-4.0, 1.18, 53.14], [-5.65, 3.05, 52.59], [-1.86, 1.12, 52.44], [-9.03, 2.93, 52.4], [-12.8, 1.01, 52.35], [-11.15, 2.92, 51.65], [-7.94, 1.06, 51.65], [-5.12, 2.99, 50.19], [-1.93, 1.09, 50.18], [-0.28, 2.94, 49.55], [-4.07, 1.12, 49.41], [-11.21, 2.98, 49.4], [-7.43, 1.06, 49.26], [-9.07, 2.96, 48.63], [-12.26, 1.12, 48.62], [-0.8, 2.93, 47.15], [-3.99, 1.1, 47.14], [-5.64, 2.99, 46.5], [-1.86, 1.07, 46.37], [-8.99, 2.94, 46.36], [-12.78, 1.12, 46.22], [-11.13, 2.97, 45.59], [-7.94, 1.06, 45.58], [-5.12, 2.99, 44.1], [-1.93, 1.09, 44.1], [-0.28, 2.94, 43.47], [-4.07, 1.12, 43.32], [-11.21, 2.98, 43.32], [-7.43, 1.06, 43.18], [-9.07, 2.96, 42.55], [-12.26, 1.12, 42.53], [-0.8, 2.93, 41.07], [-3.99, 1.1, 41.06], [-5.64, 2.99, 40.42], [-1.86, 1.07, 40.28], [-8.99, 2.94, 40.28], [-12.78, 1.12, 40.13], [-11.13, 2.97, 39.5], [-7.94, 1.06, 39.5], [-5.1, 2.92, 38.0], [-1.96, 1.08, 38.02], [-0.31, 2.95, 37.42], [-4.04, 1.04, 37.14], [-11.31, 3.0, 37.26], [-7.41, 1.12, 37.11], [-9.1, 3.0, 36.65], [-12.31, 1.07, 36.56], [-0.83, 2.83, 35.0], [-4.41, 0.81, 34.87], [-6.36, 2.64, 34.11], [-2.23, 1.04, 35.01], [-9.1, 2.42, 34.56], [-12.89, 1.14, 34.15], [-11.14, 2.97, 33.79], [-8.13, 1.26, 32.99], [-5.41, 7.06, 56.17], [-2.22, 5.01, 56.29], [-0.61, 6.86, 55.73], [-4.34, 5.19, 55.38], [-10.83, 6.58, 54.62], [-7.67, 4.06, 56.25], [-8.65, 6.21, 54.66], [-12.07, 4.7, 54.68], [-0.83, 6.73, 53.28], [-4.0, 4.92, 53.14], [-5.65, 6.79, 52.59], [-1.86, 4.86, 52.44], [-9.03, 6.67, 52.4], [-12.8, 4.75, 52.35], [-11.15, 6.66, 51.65], [-7.94, 4.8, 51.65], [-5.12, 6.73, 50.19], [-1.93, 4.83, 50.18], [-0.28, 6.68, 49.55], [-4.07, 4.86, 49.41], [-11.21, 6.72, 49.4], [-7.43, 4.8, 49.26], [-9.07, 6.7, 48.63], [-12.26, 4.86, 48.62], [-0.8, 6.67, 47.15], [-3.99, 4.84, 47.14], [-5.64, 6.73, 46.5], [-1.86, 4.81, 46.37], [-8.99, 6.68, 46.36], [-12.78, 4.86, 46.22], [-11.13, 6.71, 45.59], [-7.94, 4.8, 45.58], [-5.12, 6.73, 44.1], [-1.93, 4.83, 44.1], [-0.28, 6.68, 43.47], [-4.07, 4.86, 43.32], [-11.21, 6.72, 43.32], [-7.43, 4.8, 43.18], [-9.07, 6.7, 42.55], [-12.26, 4.86, 42.53], [-0.8, 6.67, 41.07], [-3.99, 4.84, 41.06], [-5.64, 6.73, 40.42], [-1.86, 4.81, 40.28], [-8.99, 6.68, 40.28], [-12.78, 4.86, 40.13], [-11.13, 6.71, 39.5], [-7.94, 4.8, 39.5], [-5.15, 6.69, 38.0], [-1.97, 4.82, 38.01], [-0.25, 6.66, 37.43], [-4.11, 4.82, 37.16], [-11.17, 6.7, 37.25], [-7.36, 4.89, 37.08], [-9.07, 6.74, 36.5], [-12.33, 4.89, 36.49], [-0.85, 6.72, 35.04], [-3.91, 4.53, 34.91], [-4.91, 6.22, 33.51], [-1.75, 4.78, 34.31], [-8.87, 7.02, 34.25], [-12.67, 4.93, 34.04], [-11.05, 6.76, 33.41], [-7.14, 5.4, 33.92]], "relaxed_positions_A": [[-7.15, 0.02, 7.86], [-2.0, 1.5, 7.71], [-5.15, 6.0, 7.71], [-7.14, 3.74, 9.32], [-3.58, 0.01, 9.04], [-2.15, 6.0, 10.58], [-5.0, 1.49, 10.59], [-7.14, 0.0, 10.79], [-3.57, 3.75, 11.83], [-5.68, 5.24, 11.92], [-1.46, 2.24, 11.92], [-3.57, 0.0, 13.35], [-7.14, 3.74, 13.35], [-5.67, 2.26, 14.8], [-1.46, 5.22, 14.8], [-3.57, 3.74, 14.84], [-7.14, 0.0, 16.04], [-2.1, 1.48, 16.07], [-5.03, 6.0, 16.07], [-7.14, 3.74, 17.53], [-3.57, 0.0, 17.53], [-2.1, 6.0, 18.98], [-5.03, 1.48, 18.98], [-7.14, 0.0, 19.02], [-3.57, 3.74, 20.21], [-5.67, 5.22, 20.25], [-1.46, 2.26, 20.25], [-3.57, 0.0, 21.7], [-7.14, 3.74, 21.7], [-5.67, 2.26, 23.15], [-1.46, 5.22, 23.15], [-3.57, 3.74, 23.19], [0.0, 0.0, 24.38], [-2.1, 1.48, 24.42], [-5.03, 6.0, 24.42], [-7.14, 3.74, 25.88], [-3.57, 0.0, 25.88], [-2.08, 6.05, 27.35], [-5.05, 1.45, 27.33], [-14.23, 0.02, 27.43], [-3.79, 3.86, 28.53], [-5.82, 5.35, 28.77], [-1.68, 2.43, 28.54], [-3.47, 7.5, 30.0], [-7.27, 3.73, 30.12], [-5.39, 2.51, 31.51], [-1.33, 5.34, 31.72], [-3.46, 4.07, 31.58], [-0.01, 0.02, 7.86], [-9.14, 1.5, 7.71], [-12.29, 6.0, 7.71], [-0.0, 3.74, 9.32], [-10.72, 0.01, 9.04], [-9.29, 6.0, 10.58], [-12.14, 1.49, 10.59], [-14.28, 0.0, 10.79], [-10.71, 3.75, 11.83], [-12.82, 5.24, 11.92], [-8.6, 2.24, 11.92], [-10.71, 0.0, 13.35], [0.0, 3.74, 13.35], [-12.81, 2.26, 14.8], [-8.6, 5.22, 14.8], [-10.71, 3.74, 14.84], [0.0, 0.0, 16.04], [-9.24, 1.48, 16.07], [-12.17, 6.0, 16.07], [0.0, 3.74, 17.53], [-10.71, 0.0, 17.53], [-9.24, 6.0, 18.98], [-12.17, 1.48, 18.98], [0.0, 0.0, 19.02], [-10.71, 3.74, 20.21], [-12.81, 5.22, 20.25], [-8.6, 2.26, 20.25], [-10.71, 0.0, 21.7], [0.0, 3.74, 21.7], [-12.81, 2.26, 23.15], [-8.6, 5.22, 23.15], [-10.71, 3.74, 23.19], [-7.14, 0.0, 24.38], [-9.24, 1.48, 24.42], [-12.17, 6.0, 24.42], [0.0, 3.74, 25.88], [-10.71, 0.0, 25.88], [-9.29, 5.93, 27.29], [-12.14, 1.49, 27.33], [-7.17, 7.43, 27.34], [-10.64, 3.72, 28.39], [-12.85, 5.21, 28.66], [-8.48, 2.13, 28.56], [-10.61, 7.42, 30.06], [-0.13, 3.75, 30.07], [-13.2, 1.76, 31.0], [-9.12, 4.87, 31.33], [-11.11, 3.3, 31.14], [-5.39, 3.3, 56.19], [-2.2, 1.25, 56.31], [-0.6, 3.1, 55.75], [-4.32, 1.43, 55.4], [-10.81, 2.82, 54.64], [-7.65, 0.31, 56.27], [-8.64, 2.45, 54.68], [-12.05, 0.94, 54.7], [-0.81, 2.98, 53.3], [-3.98, 1.16, 53.16], [-5.63, 3.03, 52.61], [-1.84, 1.1, 52.46], [-9.01, 2.91, 52.42], [-12.78, 0.99, 52.37], [-11.13, 2.91, 51.67], [-7.93, 1.04, 51.67], [-5.11, 2.98, 50.2], [-1.92, 1.07, 50.2], [-0.27, 2.92, 49.57], [-4.05, 1.1, 49.43], [-11.19, 2.96, 49.42], [-7.41, 1.04, 49.28], [-9.06, 2.94, 48.65], [-12.25, 1.1, 48.64], [-0.79, 2.91, 47.17], [-3.98, 1.09, 47.16], [-5.62, 2.97, 46.52], [-1.84, 1.05, 46.39], [-8.97, 2.92, 46.38], [-12.76, 1.11, 46.24], [-11.11, 2.95, 45.61], [-7.92, 1.04, 45.6], [-5.11, 2.98, 44.12], [-1.92, 1.07, 44.12], [-0.27, 2.92, 43.49], [-4.05, 1.1, 43.34], [-11.19, 2.96, 43.34], [-7.41, 1.04, 43.2], [-9.06, 2.94, 42.57], [-12.25, 1.1, 42.55], [-0.79, 2.91, 41.09], [-3.98, 1.09, 41.08], [-5.62, 2.97, 40.44], [-1.84, 1.05, 40.3], [-8.97, 2.92, 40.3], [-12.76, 1.11, 40.15], [-11.11, 2.95, 39.52], [-7.92, 1.04, 39.52], [-5.08, 2.91, 38.02], [-1.95, 1.04, 38.03], [-0.3, 2.9, 37.41], [-4.05, 1.0, 37.12], [-11.27, 2.98, 37.27], [-7.4, 1.14, 37.13], [-9.09, 3.0, 36.64], [-12.31, 1.07, 36.55], [-0.83, 2.79, 34.98], [-4.37, 0.84, 34.84], [-6.46, 2.67, 34.08], [-2.21, 0.99, 34.95], [-9.15, 2.41, 34.55], [-12.9, 1.11, 34.13], [-11.18, 2.96, 33.74], [-8.18, 1.26, 32.95], [-5.39, 7.04, 56.19], [-2.2, 4.99, 56.31], [-0.6, 6.84, 55.75], [-4.32, 5.17, 55.4], [-10.81, 6.56, 54.64], [-7.65, 4.04, 56.27], [-8.64, 6.19, 54.68], [-12.05, 4.68, 54.7], [-0.81, 6.71, 53.3], [-3.98, 4.9, 53.16], [-5.63, 6.77, 52.61], [-1.84, 4.84, 52.46], [-9.01, 6.65, 52.42], [-12.78, 4.73, 52.37], [-11.13, 6.65, 51.67], [-7.93, 4.78, 51.67], [-5.11, 6.72, 50.2], [-1.92, 4.81, 50.2], [-0.27, 6.66, 49.57], [-4.05, 4.84, 49.43], [-11.19, 6.7, 49.42], [-7.41, 4.78, 49.28], [-9.06, 6.68, 48.65], [-12.25, 4.84, 48.64], [-0.79, 6.65, 47.17], [-3.98, 4.82, 47.16], [-5.62, 6.71, 46.52], [-1.84, 4.79, 46.39], [-8.97, 6.66, 46.38], [-12.76, 4.85, 46.24], [-11.11, 6.69, 45.61], [-7.92, 4.78, 45.6], [-5.11, 6.72, 44.12], [-1.92, 4.81, 44.12], [-0.27, 6.66, 43.49], [-4.05, 4.84, 43.34], [-11.19, 6.7, 43.34], [-7.41, 4.78, 43.2], [-9.06, 6.68, 42.57], [-12.25, 4.84, 42.55], [-0.79, 6.65, 41.09], [-3.98, 4.82, 41.08], [-5.62, 6.71, 40.44], [-1.84, 4.79, 40.3], [-8.97, 6.66, 40.3], [-12.76, 4.85, 40.15], [-11.11, 6.69, 39.52], [-7.92, 4.78, 39.52], [-5.14, 6.65, 38.01], [-1.95, 4.78, 38.02], [-0.24, 6.62, 37.42], [-4.06, 4.81, 37.16], [-11.15, 6.7, 37.27], [-7.33, 4.9, 37.11], [-9.04, 6.75, 36.5], [-12.31, 4.88, 36.5], [-0.84, 6.66, 35.03], [-3.92, 4.51, 34.9], [-4.9, 6.23, 33.54], [-1.77, 4.73, 34.24], [-8.89, 7.02, 34.25], [-12.69, 4.93, 34.06], [-11.05, 6.74, 33.39], [-7.17, 5.41, 33.87]], "largest_force_eV_per_A": 0.025}, "notes_on_the_results": {"warnings": ["Alone, the slab of CuSbS₂ has states deep in its gap, as a face that isn't fully reconstructed does. Its bare levels, the dipole and the work may therefore be far from a real surface's."]}, "run_times": ["structure search with the learned potential PET-MAD and D3 (224 atoms): 480 s on 16 vCPUs (AMD EPYC).", "r²SCAN+rVV10 potentials and edges of a bulk crystal in our DFT code, 2 runs (8 to 16 atoms): 7 to 8 s each on 16 vCPUs (AMD EPYC).", "HSE06 band edges of a bulk crystal in our DFT code, 2 runs (8 to 16 atoms): 11 to 16 s each on 16 vCPUs (AMD EPYC).", "r²SCAN+rVV10 relaxation of a slab in our DFT code, 3 runs (96 to 224 atoms): 115 to 1,564 s each on 16 vCPUs (AMD EPYC, Intel Xeon).", "r²SCAN+rVV10 single point of a slab in our DFT code (224 atoms): 321 s on 60 vCPUs (Intel Xeon).", "r²SCAN+rVV10 single point of a slab in our DFT code, 2 runs (96 to 128 atoms): 185 to 197 s each on 16 vCPUs (AMD EPYC, Intel Xeon)."]}